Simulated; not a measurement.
{"property": "local vibrational modes of a defect", "host": "zinc-blende GaAs", "formula": "GaAs", "defect": "Se on a site of As paired with Si on a site of As", "symbol": "Se_As–Si_As", "charge": "0", "space_group_of_the_host": "F-43m", "series": ["Local modes of Si on a site of As paired with another defect, in zinc-blende GaAs", "Local modes of Se_As–Si_As in zinc-blende GaAs, by charge", "Local modes of Se_As–Si_As(0) across hosts"], "method": "Every value is calculated by DFT, and not measured, in the plane-wave PAW program VASP 6.6.1, and is in the meta-GGA r²SCAN unless it's under another method's name. The cell has 64 sites, on the lattice of r²SCAN in our DFT code, with a shifted 2×2×2 k-mesh, a cutoff of 500 eV and the PAW files As_GW, Ga_d_GW, Se_GW and Si. Each run began with a rough one in PBEsol. The form and spin that it starts from were the lowest at this charge in HSE06, in a search of many sites, shapes and spins in our DFT code, on an earlier build, in which this charge is stable for some Fermi levels. That leaves out states whose carrier spreads into the host's bands. Such a search misses a lower form in about 4% of cases. r²SCAN relaxed that start, and moved the light atom (Si#1) by ±0.02 Å along three axes. The other force constants began as the perfect supercell's in r²SCAN, with guessed springs for new bonds. Those that a local mode needs were then calculated, by further moves along it, until at least 95% of it lay along calculated moves. That analysis is by our own code. To compare methods, r²SCAN, the screened hybrid HSE06 and the GGAs PBEsol and RPBE were each set to relax the defect in a cell of 64 sites with one k-point, and to move it there along the highest of those modes, up to three (only the highest of a degenerate set), allowing for a small change in their shape. All keep that one lattice. Each method's own would change its values. There is no dispersion term, spin–orbit coupling, temperature or zero-point expansion of the lattice.", "lab_check": "For modes of heavier atoms, r²SCAN passed a check against 45 measured lines in semiconductors, with none in an oxide. It found no mode for one. Its harmonic values of the rest were 2.0% off on average and 9% at worst, and its changes between defects in one host were 8% off, with the right sign in 269 of the 270 that were over 3%. HSE06 was about 2% off, and PBEsol and RPBE 3 to 4% too low. Over both H and heavier atoms, 45 isotope shifts were 4.6% off. Most of the measured lines were read in abstracts, reviews and tables, and no mode in a gap of the host's bands was among them.", "known_error": "No larger cell was tried in this host. In silicon, a cell of this size with this k-mesh mostly gave wavenumbers up to 3% lower than one of 216 sites, and another structure for H beside Pt or Ag. Harder PAW files at 950 eV changed 115 defects' modes by 0.5% on average and 7% at most. Moving every atom changed three defects' by at most 0.2%. A mode near a band's edge can count as local in one cell and not in another, and one can be missed if it's weakly localised, above all in a gap, or if it lies mostly on a displaced neighbour. Under 1,000 cm⁻¹ HSE06's values, which come from its forces, are now and then rough. ", "definitions": "A local mode here lies outside the perfect crystal's phonon bands (over 1% above their top, or in a gap and 2.5% clear of them), and has at least 30% of its kinetic energy on the light atoms and their neighbours. The defect's other atoms may have modes of their own, which are given apart, and only where they were calculated and lie over 2% above the bands. The point group is that of the atoms within about 3 Å of the defect, to 0.05 Å. Modes that it makes degenerate are given as one, at their mean, since the cell's shape and its k-points can split them, and can lower the point group too. Wavenumbers are harmonic unless they're called anharmonic, and are for each element's commonest isotope. Whether a mode shows in infrared absorption or Raman scattering isn't calculated. A light atom's force constants and own wavenumbers are with every other atom held, along its three principal axes, and aren't lines of a spectrum. Its quartiles are those of the wavenumbers among which its kinetic energy along that axis is shared once all atoms move. Inside the host's bands these are rough, since they rest mostly on the perfect crystal's force constants, and are no sharp lines. A small v is a vacancy.", "structure_in_r²SCAN": {"shape": "One Se lies on a 4-fold site of As, with 4 Ga at 2.54 to 2.60 Å. One Si lies on a 4-fold site of As, with 4 Ga at 2.36 to 2.38 Å. Those two atoms are 4.03 Å apart.", "point_group": "Cs", "atoms_Å": {"Si#1": "0.000 0.000 0.000", "Ga#2": "1.315 -1.315 1.458", "Ga#3": "-1.377 -1.377 -1.347", "Ga#4": "1.378 1.377 -1.346", "Ga#5": "-1.361 1.360 1.402", "Se#6": "2.851 -2.852 0.025"}, "largest_force_left_eV/Å": 0.008}, "electrons_in_r²SCAN": {"net_spin_μB": 0, "least_gap_within_one_spin_at_the_k_point_eV": 1.61, "energies_of_other_net_spins_above_it_unrelaxed_with_64_sites_and_one_k_point_eV": {"2 μB": 1.56}}, "top_of_the_host's_phonon_bands_in_r²SCAN": "285 cm⁻¹, from the force constants of a perfect cell of 216 sites. Those lack the long-range field of the longest longitudinal optical waves, which may lie higher, or in a gap. Without that field a gap among the optical bands can also close, and a mode in it then isn't listed.", "local_modes": [{"r²SCAN_wavenumber_cm⁻¹": 402, "degeneracy": 1, "lies": "41% above the host's phonon bands", "shares_of_its_kinetic_energy": {"Si#1": 0.79, "Ga#2": 0.11, "Ga#3": 0.04, "Ga#4": 0.04}, "moves_for_a_longest_of_1": {"Si#1": "-0.23 0.20 -0.95", "Ga#2": "0.12 -0.12 0.16", "Ga#3": "0.09 0.08 0.09", "Ga#4": "-0.07 -0.08 0.09", "Ga#5": "-0.04 0.04 0.06"}, "changes_of_bonds_with_those_moves": {"Si#1–Ga#2": 1.06, "Si#1–Ga#4": -0.66, "Si#1–Ga#3": -0.71, "Si#1–Ga#5": 0.4}, "direction_of_Si#1's_move": "18° from a ⟨100⟩ direction", "isotopes_in_r²SCAN": [{"change": "³⁰Si in place of ²⁸Si at Si#1", "wavenumber_cm⁻¹": 392, "shift_cm⁻¹": -10.7}], "by_method_with_64_sites_and_one_k_point_cm⁻¹": {"r²SCAN": 401, "HSE06": 404, "PBEsol": 390, "RPBE": 401}, "methods'_range_as_%_of_their_mean": 3.5}, {"r²SCAN_wavenumber_cm⁻¹": 400, "degeneracy": 1, "lies": "40% above the host's phonon bands", "shares_of_its_kinetic_energy": {"Si#1": 0.79, "Ga#4": 0.1, "Ga#3": 0.1}, "moves_for_a_longest_of_1": {"Si#1": "-0.70 -0.71 0.02", "Ga#3": "0.13 0.13 0.12", "Ga#4": "0.14 0.14 -0.12"}, "changes_of_bonds_with_those_moves": {"Si#1–Ga#4": 1.06, "Si#1–Ga#3": -1.03}, "direction_of_Si#1's_move": "1° from a ⟨110⟩ direction", "isotopes_in_r²SCAN": [{"change": "³⁰Si in place of ²⁸Si at Si#1", "wavenumber_cm⁻¹": 389, "shift_cm⁻¹": -10.7}], "by_method_with_64_sites_and_one_k_point_cm⁻¹": {"r²SCAN": 404, "HSE06": 409, "PBEsol": 394, "RPBE": 405}, "methods'_range_as_%_of_their_mean": 3.6}, {"r²SCAN_wavenumber_cm⁻¹": 383, "degeneracy": 1, "lies": "34% above the host's phonon bands", "motion": "It mainly stretches Ga#5–Si#1.", "shares_of_its_kinetic_energy": {"Si#1": 0.78, "Ga#5": 0.14, "Ga#2": 0.06}, "moves_for_a_longest_of_1": {"Si#1": "0.68 -0.67 -0.31", "Ga#2": "-0.10 0.10 -0.11", "Ga#3": "0.02 0.04 0.03", "Ga#4": "-0.04 -0.02 0.03", "Ga#5": "-0.16 0.16 0.16"}, "changes_of_bonds_with_those_moves": {"Si#1–Ga#2": -0.73, "Si#1–Ga#4": -0.24, "Si#1–Ga#3": -0.23, "Si#1–Ga#5": 1.22}, "direction_of_Si#1's_move": "17° from a ⟨111⟩ direction", "isotopes_in_r²SCAN": [{"change": "³⁰Si in place of ²⁸Si at Si#1", "wavenumber_cm⁻¹": 373, "shift_cm⁻¹": -10.0}], "by_method_with_64_sites_and_one_k_point_cm⁻¹": {"r²SCAN": 382, "HSE06": 384, "PBEsol": 369, "RPBE": 381}, "methods'_range_as_%_of_their_mean": 4.0}], "light_atoms_in_r²SCAN": [{"atom": "Si#1", "neighbours_Å": {"Ga#2": 2.364, "Ga#4": 2.368, "Ga#3": 2.368, "Ga#5": 2.38}, "principal_axes": [{"axis": "0.20 -0.17 0.97", "force_constant_eV/Å²": 13.6, "own_wavenumber_cm⁻¹": 363, "quartiles_cm⁻¹": [400, 400, 400]}, {"axis": "0.70 0.71 -0.02", "force_constant_eV/Å²": 13.4, "own_wavenumber_cm⁻¹": 361, "quartiles_cm⁻¹": [400, 400, 400]}, {"axis": "-0.69 0.68 0.26", "force_constant_eV/Å²": 12.2, "own_wavenumber_cm⁻¹": 344, "quartiles_cm⁻¹": [380, 380, 380]}]}], "bonds_by_method_with_64_sites_and_one_k_point_Å": {"mean from Si#1 to Ga#2, Ga#4, Ga#3 and Ga#5": {"r²SCAN": 2.37, "HSE06": 2.372, "PBEsol": 2.37, "RPBE": 2.364}}, "host_crystal": {"primitive_cell_Å": ["2.8340 -2.8341 0.0000", "-2.8340 0.0000 -2.8340", "2.8340 2.8341 0.0000"], "supercell_matrices": {"64 sites": [[2, 4, 2], [2, 0, 2], [2, 0, -2]]}}, "run_times": ["r²SCAN relaxation, force constants and local modes, in VASP, in the small cell, on a 2×2×2 k-mesh (64 atoms): 2,287 s on 32 vCPUs (Intel Xeon).", "r²SCAN relaxation and displacements, in VASP, in the small cell (64 atoms): 930 s on 16 vCPUs (Intel Xeon).", "HSE06 relaxation and displacements, in VASP, in the small cell (64 atoms): 2,263 s on 32 vCPUs (Intel Xeon).", "PBEsol relaxation and displacements, in VASP, in the small cell (64 atoms): 526 s on 16 vCPUs (AMD EPYC).", "RPBE relaxation and displacements, in VASP, in the small cell (64 atoms): 426 s on 16 vCPUs (Intel Xeon).", "r²SCAN single point at another spin, in VASP, in the small cell (64 atoms): 140 s on 32 vCPUs (Intel Xeon)."]}